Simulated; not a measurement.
{"capacitor": "A film of polar (Pca2₁) ZrO₂ (001), 8 cation planes thick, at the polar bulk's lattice, between Ru(0001) electrodes, polarised upwards, with one O moved from the film's outermost layer into the electrode at the top face", "model": "It's a periodic stack at 0 K, which starts as one domain with abrupt, coherent interfaces, though the search may move their outermost anions. One slab of the electrode joins the film's top to the next image's bottom, which shorts the capacitor. The cell's area is 80.0 Å², each plane has 6 of the film's cations, and the electrodes are strained onto it. Unless a change is named, the film starts stoichiometric, with each face ending in half of a plane of O, one for each outermost cation. Polarisation is counted from the cubic fluorite's, with every O kept between its two planes of cations.", "method": "Plane-wave PAW DFT in VASP 6.6.1 at 520 eV, with 3 irreducible k-points, Gaussian smearing of 0.15 eV and no spin. For each face the learned potential PET-MAD proposed structures, from a basin-hopping search of the registry and the outermost atoms' places, at one orientation of the electrode. Where it found several low ones, they were ranked by three DFT steps each, in a film of 6 cation planes whose middle was held as in the bulk. The whole stack's atoms and its third cell vector were then relaxed in r²SCAN+rVV10, with PET-MAD proposing the steps. Every other method is a single point on that structure. In that relaxed stack PET-MAD tried 18 anions to take and 24 places for the atom. After three DFT steps its best starts had 0.00 eV, 0.00 eV and 0.00 eV over the one that was relaxed in r²SCAN+rVV10, as a neutral cell. The defect repeats every 80 Å² (1.3×10¹⁴ cm⁻²), with its nearest image 7.3 Å away. A defect can trade electrons with the electrodes, and a charged one is then a sheet of charge, which can cost more than a dilute one would. No atom enters or leaves the cell. Where atoms took each other's sites, the defect is given where it ended. The emptied site is carried with the cation planes beside it. The bands' shifts are those of the electrostatic potential at the cations. A barrier is the distance from the Fermi level to the film's band edge, extrapolated to its outermost cations along the straight line of the electrostatic potential at its middle's atoms, whose slope is the field. In a polar (001) fluorite that line is fitted with a tail from each face, which falls to 31% a plane, so its field is the one that the middle would have without the faces' distortions. r²SCAN+rVV10's edges are those of a crystal that repeats the film's middle, on a Γ-centred mesh and without spin–orbit coupling. A layer's offset is null where it lacks a fifth or more of the bulk's anions. The outermost layer has the O on both sides of the outermost cations.", "known_errors": "Against measurements of which electrode takes more oxygen from Hf₀.₅Zr₀.₅O₂, three of four pairs are in the right order, which just misses our mark. TiN rightly comes before RuO₂, Mo and Pt, but W wrongly comes after Pt, by 0.3 eV (9%). Faces of nearly the same energy can have very different barriers, and the search can miss a lower one. Between HfO₂, Hf₀.₅Zr₀.₅O₂ and ZrO₂ on one electrode, beyond the usual shift between those films, 30% of the barriers differed by over 0.25 eV (14% of their mean), and the worst by 2.5 eV, which can reverse the change on switching. So such a difference may come from the face that was found, and not from the film or electrode.", "numerical_checks": "The relaxation took 7 DFT points, and left a largest force of 0.023 eV/Å. A single point with spin ended with no moment over 0.05 µB.", "doubts": ["The electrode is strained by up to 5.5%."], "the_film's_bulk": {"lattice": "stress-free", "atoms_in_its_cell": 12, "that_cell's_r²SCAN+rVV10_edges_A": [5.269, 5.059, 5.081], "angles_deg": [90.0, 90.0, 90.0], "gaps_eV": {"r²SCAN+rVV10": 4.39, "PBEsol": 3.83, "LDA": 3.79, "RPBE": 3.93, "TASK": 5.1, "HSE06": 5.53}, "the_polar_phase's_r²SCAN+rVV10_polarisation_across_the_film_uC_per_cm2": 54.3, "its_PBEsol_optical_permittivity": 5.43}, "the_electrodes": {"crystal": "hcp Ru", "face": "Ru(0001)", "r²SCAN+rVV10_bulk_a_b_c_A": [2.699, 2.699, 4.255], "principal_strains_to_fit_the_film_percent": [3.2, -5.5], "atomic_planes": 6, "atoms_in_its_first_plane": {"Ru": 13}}, "energy_to_make_it_eV": {"r²SCAN+rVV10": 4.19, "PBEsol": 3.99, "LDA": 3.94, "RPBE": 3.97, "the_methods_agree_in_sign": "yes", "PBEsol_on_a_finer_k-mesh": 3.98}, "without_the_defect": {"outcome": "It stays polar, with 109% of the bulk's polarisation across its middle.", "r²SCAN+rVV10_barriers_at_the_bottom_and_top_eV": {"for_electrons": [1.88, 2.35], "for_holes": [2.53, 2.06]}, "r²SCAN+rVV10_upward_field_MV_per_cm": 2.7}, "r²SCAN+rVV10_surroundings": {"the_emptied_site": {"height_above_the_bottom_cation_plane_A": 18.08, "its_nearest_atoms_before_A": "Zr 2.03; Zr 2.05; Ru 2.18; O 2.66; O 2.73; O 2.80; O 2.81; O 2.90", "and_after_A": "Zr 2.06; O 2.07; Zr 2.10; Ru 2.23; Ru 2.46; O 2.58; O 2.81; O 2.89"}, "the_moved_or_added_atom": {"height_above_the_bottom_cation_plane_A": 20.83, "its_nearest_atoms_A": "Ru 1.90; Ru 2.01; Ru 2.04; Ru 2.09; Ru 2.11; Ru 2.79; Ru 2.81; Ru 2.82", "Bader_charge_e": -0.94, "depth_past_the_electrode's_first_plane_of_metal_A": 0.66}, "electrons_that_the_electrode's_own_atoms_gain_at_the_bottom_and_top_by_Bader": [0.06, -0.26], "cation_planes_from_the_bottom": {"height_A": [0.0, 2.52, 5.07, 7.61, 10.15, 12.67, 15.2, 17.62], "cations'_offset_above_their_layer's_anions_A": [null, 0.29, 0.3, 0.3, 0.31, 0.31, 0.33, null], "that_offset_in_the_bulk_A": [0.29, 0.29, 0.29, 0.29, 0.29, 0.29, 0.29, 0.29], "states_at_the_Fermi_level_per_eV_and_cation": [0.056, 0.0034, 0.0002, 1.8e-05, 4.9e-05, 0.00057, 0.0069, 0.13], "cations'_mean_Bader_charge_e": [2.58, 2.68, 2.68, 2.68, 2.68, 2.68, 2.67, 2.36], "that_offset_without_the_defect_A": [null, 0.3, 0.31, 0.31, 0.32, 0.32, 0.34, null], "the_defect's_shift_of_the_bands_against_the_Fermi_level_eV": [-0.06, -0.1, -0.14, -0.18, -0.23, -0.28, -0.31, -0.17]}}, "r²SCAN+rVV10_structure": {"formula": "O96Zr48Ru78", "cell_A": [[5.269, 5.059, 0.0], [-5.269, 10.118, 0.0], [2.926, 1.121, 33.897]], "only_these_atoms_are_printed": "those within 4.5 Å of the defect", "the_emptied_site_x_y_z_A": [-0.85, 5.63, 18.08], "atoms_x_y_z_A": "Zr -0.26 4.85 15.14; Zr -2.91 7.71 15.25; O 0.53 6.74 15.39; O -1.71 6.12 16.26; O 1.22 4.11 16.53; O 1.11 9.05 16.53; O -1.50 8.72 16.54; O -1.42 3.60 16.59; Zr -0.12 7.41 17.25; O 1.92 6.91 17.61; Zr 2.78 5.07 17.62; Zr 0.13 2.61 17.70; Zr 2.52 9.96 17.72; O -3.43 6.74 18.13; Ru 0.85 6.31 19.35; Ru -3.03 12.05 20.16; Ru 1.50 11.68 20.22; Ru -1.35 7.81 20.22; Ru -1.84 4.98 20.23; Ru 1.03 8.83 20.24; Ru 0.22 3.48 20.27; Ru 3.07 7.35 20.28; Ru 2.66 4.63 20.34; O 0.03 5.43 20.83; Ru -0.49 9.01 22.29; Ru 0.73 1.98 22.29; Ru 1.93 10.16 22.32; Ru -2.91 7.84 22.32; Ru 3.56 5.91 22.33; Ru 3.12 3.14 22.35; Ru -1.33 3.52 22.39; Ru 1.54 7.47 22.41; Ru -0.90 6.34 22.46; Ru 1.13 4.73 22.48; Ru -1.83 5.01 24.51; Ru 0.20 3.42 24.51; Ru 0.62 6.20 24.53"}, "notes_on_the_results": {"doubts": ["At one face or both, the electrode's atoms moved by a median of up to 0.5 Å against the film, so the energy includes its sliding or rearranging."]}, "run_times": ["r²SCAN+rVV10 relaxation of the film's bulk crystal in VASP (12 atoms): 608 s on 32 vCPUs (AMD EPYC).", "r²SCAN+rVV10, PBEsol, LDA, RPBE, TASK band edges of the film's bulk crystal in VASP (12 atoms): 92 s on 32 vCPUs (AMD EPYC).", "HSE06 band edges of the film's bulk crystal in VASP (12 atoms): 2,387 s on 32 vCPUs (AMD EPYC).", "r²SCAN+rVV10 Berry phases and PBEsol optical permittivity of the film's bulk crystal in VASP (12 atoms): 736 s on 32 vCPUs (AMD EPYC).", "r²SCAN+rVV10 relaxation of an electrode's bulk crystal in VASP (2 atoms): 217 s on 16 vCPUs (AMD EPYC).", "search for an interface's structure with the learned potential PET-MAD, 2 runs (150 atoms): 725 to 741 s each on 32 vCPUs (AMD EPYC, Intel Xeon).", "first relaxation of a capacitor with the learned potential PET-MAD, 8 runs (186 to 222 atoms): 14 to 21 s each on 8 vCPUs (AMD EPYC, Intel Xeon).", "r²SCAN+rVV10 relaxation of a capacitor in VASP, with steps from PET-MAD, 12 runs (186 to 222 atoms): 3,458 to 12,245 s each on 32 vCPUs (AMD EPYC, Intel Xeon).", "search for a defect's site with the learned potential PET-MAD (222 atoms): 451 s on 32 vCPUs (AMD EPYC).", "r²SCAN+rVV10 single point of a capacitor in VASP, with Bader charges by critic2, 2 runs (222 atoms): 2,381 to 3,031 s each on 32 vCPUs (Intel Xeon).", "PBEsol, LDA, RPBE single points of a capacitor in VASP, 2 runs (222 atoms): 3,001 to 5,991 s each on 32 vCPUs (AMD EPYC, Intel Xeon).", "PBEsol single point of a capacitor in VASP, 2 runs (222 atoms): 1,341 to 2,126 s each on 32 vCPUs (AMD EPYC, Intel Xeon).", "r²SCAN+rVV10 single point of a capacitor with spin in VASP, 2 runs (222 atoms): 6,692 to 8,547 s each on 32 vCPUs (AMD EPYC).", "TASK single point of a capacitor in VASP (222 atoms): 4,082 s on 32 vCPUs (AMD EPYC).", "r²SCAN+rVV10 band edges and Berry phase of a crystal that repeats the film's middle in VASP (12 atoms): 87 s on 32 vCPUs (AMD EPYC)."]}